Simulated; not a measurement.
{"property": "how strain changes a point defect's energies", "host": "polar orthorhombic HfO2", "formula": "HfO2", "defect": "Mg on a site of Hf paired with Ta on a site of Hf", "symbol": "Mg_Hf–Ta_Hf", "method": "Plane-wave PAW DFT, in a supercell of 144 sites with one k-point away from Γ, Gaussian smearing of 0.01 eV and no symmetry, at 0 K and without vibrations, dispersion or spin–orbit coupling. Each charge starts from its own lowest site, structure and spin, which a search of many sites, rebonded shapes and random moves had found in r²SCAN and HSE06, without strain and with an older build. HSE06 relaxed the atoms to 0.005 eV/Å without strain, and to 0.01 at each strain of the series. DD-r²SCAN and r²SCAN each moved the atoms again, without strain. Each method has its own lattice and elastic constants, and its cutoff's middle is 510 eV in HSE06, 570 eV in DD-r²SCAN and 570 eV in r²SCAN. DD-r²SCAN is a dielectric-dependent global hybrid on r²SCAN, whose 21.2% of exact exchange is the inverse of r²SCAN's optical permittivity. Each relaxed cell was searched for lower electronic states, with an open shell's net spin held. A strained one starts from the unstrained structure and magnetic order, so another form may come lower under strain. Dipoles come from the stress less the perfect supercell's, averaged over the defect's own symmetry. Charged formation energies have Kumagai and Oba's correction, with r²SCAN's static permittivity and its slope in the strain. Their dipoles take the band edge's own slope, in place of the program's estimated offset.", "known_error": "Against measurements, and as a share of their mean size, HSE06 missed the volumes of 12 dopants in Si, Ge, GaAs and diamond by 20% on average, the pressure shifts of 16 levels in Si, Ge, GaAs and InP by 19%, and the traceless dipoles of 6 defects in Si and diamond by 26%, with every clear sign right. Most of those levels' shifts are largely the band's own. No other host was checked, and so no oxide or nitride.", "definitions": "Strain and stress are positive in tension. The conventional cell's a lies along x and its b in the plane of x and y, and tensors are listed as xx, yy, zz, yz, xz and xy. The elastic dipole is minus the formation energy's slope in the strain, with the atoms' chemical potentials fixed. The relaxation volume is that energy's slope in the pressure, where 1 Å³ is 6.24 meV/GPa. It's the crystal's change of volume at a fixed number of sites. An atom's listed neighbours are only its nearest, and may leave out bonds that are over about a tenth longer. A charged defect's values depend on where its electrons go, and have the Fermi level tied to the valence band's top unless they name the conduction band. Where a strain splits either edge, dipoles and slopes take its mean, while the series takes the highest valence state and the lowest conduction one. Under biaxial strain the crystal is a film on the named plane with a free face, and under uniaxial stress a bar along the named direction with free sides, both by linear elasticity. The values hold only for the printed form and its copies under the host's symmetry. Any form on an unlike site or along an unlike bond wasn't strained, though it can lie close in energy and have slopes of the other sign.", "notes": ["By the search it can also take the charge -7, -6, -5, +1 and +2, at which it wasn't strained.", "All the methods share a supercell and k-point that needn't have the host's symmetry. Where an unpaired electron has nearly equal orbitals to choose from, that can pick one or turn the dipole."], "host_crystal": {"space_group": "Pca2_1", "a_b_c_Å": {"HSE06": [5.245, 5.034, 5.061], "DD-r²SCAN": [5.226, 5.017, 5.043], "r²SCAN": [5.246, 5.03, 5.059]}, "volume_per_atom_Å3": {"HSE06": 11.14, "DD-r²SCAN": 11.02, "r²SCAN": 11.12}, "bulk_modulus_GPa": {"HSE06": 222, "DD-r²SCAN": 235, "r²SCAN": 223}, "elastic_constants_in_HSE06_GPa": {"C11": 384, "C12": 146, "C13": 108, "C22": 425, "C23": 134, "C33": 416, "C44": 100, "C55": 93, "C66": 137}, "band_gap_eV": {"HSE06": 6.09, "DD-r²SCAN": 6.9, "r²SCAN": 4.94}, "gap_under_pressure_meV_per_GPa": {"HSE06": 8.8, "DD-r²SCAN": 11.3, "r²SCAN": 11.1}, "dipole_to_add_per_unit_charge_for_the_conduction_band_in_HSE06_eV": [-0.1, 2.9, 3.4, 0.0, 0.0, 0.0]}, "states": [{"charge": -1, "net_spin_μB": 0, "structure_in_HSE06": {"point_group_within_0.1_Å": "1", "in_words": "One Ta has 1 O at 1.86 Å, 4 O at 2.04 to 2.05 Å and 2 O at 2.21 Å, and lies on a site of Hf, which in the perfect crystal has 7 neighbours at a mean 2.15 Å. One Mg has 6 O at 2.05 to 2.27 Å, and lies on a site of Hf, which in the perfect crystal has 7 neighbours at a mean 2.15 Å.", "nearest_atoms_Å": ["Mg 0.18 -1.31 -1.24", "Ta -0.18 1.31 1.24", "O 0.69 -0.24 0.68", "O 1.14 2.27 2.46", "O -0.75 0.33 -2.03", "O -1.15 2.63 0.00", "O -1.89 0.38 0.59", "O -0.67 0.37 2.99", "O -1.26 -2.32 -0.05", "O 1.90 -0.33 -2.05", "O 1.37 2.27 -0.01", "O 1.40 -2.68 -0.01", "O -1.42 2.67 2.48", "O 1.26 -2.79 -2.59"]}, "Bader_charges_and_volumes_in_HSE06": "Ta +3.09 e and 8.9 Å³; Mg +1.77 e and 5.0 Å³; the perfect host's Hf +2.78 e and 9.7 Å³; the perfect host's O -1.39 e and 11.9 Å³", "elastic_dipole_eV": {"HSE06": [-3.6, -2.3, -1.1, 0.1, 1.3, 0.0], "DD-r²SCAN": [-4.3, -2.6, -1.4, 0.2, 1.3, 0.0], "r²SCAN": [-3.7, -2.2, -1.0, 0.1, 1.2, 0.0]}, "relaxation_volume_Å3": {"HSE06": -1.7, "DD-r²SCAN": -1.9, "r²SCAN": -1.7}, "relaxation_volume_with_the_Fermi_level_at_the_conduction_band_Å3": {"HSE06": -3.1, "DD-r²SCAN": -3.7, "r²SCAN": -3.5}, "slopes_of_the_formation_energy": {"meV_per_%_of_biaxial_strain": {"(0 0 1)": {"HSE06": 52, "DD-r²SCAN": 60, "r²SCAN": 53}}, "meV_per_%_of_strain_under_uniaxial_stress": {"[1 0 0]": {"HSE06": 28, "DD-r²SCAN": 32, "r²SCAN": 29}}}}, {"charge": -2, "net_spin_μB": 1, "structure_in_HSE06": {"point_group_within_0.04_Å": "1", "in_words": "One Ta has 6 O at 1.94 to 2.24 Å and 1 O at 2.39 Å, and lies on a site of Hf, which in the perfect crystal has 7 neighbours at a mean 2.15 Å. One Mg has 6 O at 2.12 to 2.30 Å and 1 O at 2.52 Å, and lies on a site of Hf, which in the perfect crystal has 7 neighbours at a mean 2.15 Å. The largest moments, in μB, are 0.72 on Ta.", "nearest_atoms_Å": ["Mg 0.23 -1.29 1.27", "Ta -0.23 1.28 -1.27", "O -0.70 0.38 0.38", "O 0.70 -0.30 -2.13", "O -1.24 -2.33 2.40", "O 0.73 -0.33 3.09", "O -1.89 0.29 -2.15", "O 1.22 2.32 -0.10", "O -1.18 2.65 -2.60", "O 1.95 -0.34 0.44", "O 1.43 -2.74 2.46", "O -1.39 2.77 -0.07", "O 1.28 -2.77 -0.13", "O 1.43 2.35 -2.64", "O -1.48 -2.43 -0.18"]}, "Bader_charges_and_volumes_in_HSE06": "Ta +2.66 e and 10.5 Å³; Mg +1.77 e and 4.9 Å³", "elastic_dipole_eV": {"HSE06": [-2.5, 4.7, 4.3, 1.4, 1.9, 0.9], "DD-r²SCAN": [-2.5, 5.0, 4.6, 1.6, 1.9, 0.8], "r²SCAN": [-2.5, 4.7, 4.5, 1.4, 1.9, 1.0]}, "relaxation_volume_Å3": {"HSE06": 1.4, "DD-r²SCAN": 1.5, "r²SCAN": 1.5}, "relaxation_volume_with_the_Fermi_level_at_the_conduction_band_Å3": {"HSE06": -1.4, "DD-r²SCAN": -2.1, "r²SCAN": -2.1}, "slopes_of_the_formation_energy": {"meV_per_%_of_biaxial_strain": {"(0 0 1)": {"HSE06": 3, "DD-r²SCAN": 2, "r²SCAN": 4}}, "meV_per_%_of_strain_under_uniaxial_stress": {"[1 0 0]": {"HSE06": 46, "DD-r²SCAN": 48, "r²SCAN": 47}}}}], "levels": [{"transition": "(-1/-2)", "notes": ["These charges' lowest forms are different centres, on unlike sites, along unlike axes or with their parts exchanged. So this level and its shifts hold only if the defect can move from one to the other."], "above_the_valence_band_eV": {"HSE06": 5.01, "DD-r²SCAN": 5.4, "r²SCAN": 4.27}, "growth_of_its_distance_from_the_valence_band_meV_per_GPa": {"HSE06": 19, "DD-r²SCAN": 21, "r²SCAN": 20}, "growth_of_its_distance_from_the_conduction_band_meV_per_GPa": {"HSE06": -11, "DD-r²SCAN": -10, "r²SCAN": -9}}], "agreement_of_the_methods": "Each of the defect's volumes and slopes has 3 methods. Of the 9 that aren't close to zero, they agree on every sign, and their range is a median 13% of the largest size. They agree on the order of the charges' volumes.", "series_in_HSE06": {"hydrostatic_pressure": {"volume_change_%": [-1.5, 0.0, 1.5], "pressure_GPa": [3.48, 0.0, -3.15], "band_gap_eV": [6.121, 6.085, 6.062], "charge_-1": {"change_in_formation_energy_meV": [-42, 0, 28], "mean_distance_from_Ta_to_its_5_nearest_O_Å": [2.009, 2.01, 2.01], "mean_distance_from_Mg_to_its_6_nearest_O_Å": [2.166, 2.175, 2.183]}, "charge_-2": {"change_in_formation_energy_meV": [26, 0, -33], "mean_distance_from_Ta_to_its_5_nearest_O_Å": [2.067, 2.071, 2.074], "mean_distance_from_Mg_to_its_6_nearest_O_Å": [2.159, 2.168, 2.175]}, "(-1/-2)_between_different_centres_above_the_valence_band_eV": [5.079, 5.011, 4.95]}, "biaxial_strain_on_(0 0 1)": {"strain_%": [-2.0, -1.0, 0.0, 1.0, 2.0], "stress_GPa": [-10.51, -5.04, 0.0, 4.52, 8.34], "volume_change_per_unit_strain": 1.42, "band_gap_eV": [6.093, 6.098, 6.085, 6.081, 6.102], "rise_of_the_valence_top_beyond_its_mean_slope_meV": [17, -2, 0, -3, -18], "charge_-1": {"change_in_formation_energy_meV": [-189, -68, 0, 36, 34], "mean_distance_from_Ta_to_its_5_nearest_O_Å": [2.01, 2.011, 2.01, 2.008, 2.0], "mean_distance_from_Mg_to_its_6_nearest_O_Å": [2.166, 2.172, 2.175, 2.178, 2.181]}, "charge_-2": {"change_in_formation_energy_meV": [-103, -15, 0, -10, -44], "mean_distance_from_Ta_to_its_5_nearest_O_Å": [2.064, 2.068, 2.071, 2.072, 2.068], "mean_distance_from_Mg_to_its_6_nearest_O_Å": [2.153, 2.161, 2.168, 2.172, 2.173]}, "(-1/-2)_between_different_centres_above_the_valence_band_eV": [5.096, 5.063, 5.011, 4.965, 4.934]}, "uniaxial_stress_along_[1 0 0]": {"strain_%": [-1.0, 0.0, 1.0], "stress_GPa": [-3.36, 0.0, 3.11], "volume_change_per_unit_strain": 0.54, "band_gap_eV": [6.071, 6.085, 6.102], "charge_-1": {"change_in_formation_energy_meV": [-34, 0, 20], "mean_distance_from_Ta_to_its_5_nearest_O_Å": [2.012, 2.01, 2.008], "mean_distance_from_Mg_to_its_6_nearest_O_Å": [2.178, 2.175, 2.171]}, "charge_-2": {"change_in_formation_energy_meV": [-52, 0, 39], "mean_distance_from_Ta_to_its_5_nearest_O_Å": [2.071, 2.071, 2.07], "mean_distance_from_Mg_to_its_6_nearest_O_Å": [2.169, 2.168, 2.165]}, "(-1/-2)_between_different_centres_above_the_valence_band_eV": [4.993, 5.011, 5.03]}}, "run_times": ["HSE06 relaxation and search for lower states of the perfect supercell, in the DFT code (144 atoms): 43 s on one H200.", "HSE06 relaxation and search for lower states, in the DFT code, 2 runs (144 atoms): 42 to 50 s each on one H100.", "HSE06 relaxations and searches for lower states under strain of the perfect supercell, in the DFT code, 3 runs (144 atoms): 71 to 142 s each on one H200.", "HSE06 relaxations and searches for lower states under strain, in the DFT code, 2 runs (144 atoms): 283 to 368 s each on one H100.", "DD-r²SCAN relaxation and search for lower states of the perfect supercell, in the DFT code (144 atoms): 57 s on one H100.", "DD-r²SCAN relaxation and search for lower states, in the DFT code, 2 runs (144 atoms): 55 to 70 s each on one H100.", "r²SCAN relaxation and search for lower states of the perfect supercell, in the DFT code (144 atoms): 171 s on 16 vCPUs (AMD EPYC).", "r²SCAN relaxation and search for lower states, in the DFT code, 2 runs (144 atoms): 255 to 365 s each on 16 vCPUs (AMD EPYC 9755)."]}